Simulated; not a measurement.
{"formula": "Na4MnGe2Se6", "space_group": "C2", "property": "altermagnetism and spin splitting", "method": {"name": "r²SCAN", "program": "dft", "known_error": "Its classing of a given order agreed with a second analysis for all 137 antiferromagnets in our tests, so it is as sure as the calculated order and structure."}, "notes": ["These values belong to the calculated collinear order, which may well not be the real one, and another order would have others.", "The remaining notes are on the crystal's structure and ground state.", "r²SCAN can choose the wrong magnetic order, or give one to a crystal that really has none."], "caution": "The crystal's structure or ground state is in some doubt; see the notes after the results.", "values": {"is_altermagnet": false, "largest_spin_moment_within_a_sphere_μB": 4.5}, "structure": {"cell": {"a": 7.733, "b": 11.965, "c": 7.097, "beta": 106.82}, "sites": [["Na", "2a", 0, 0, 0], ["Na", "2a", 0, 0.3099, 0], ["Na", "2a", 0, 0.6755, 0], ["Na", "2b", 0, 0.8466, 0.5], ["Mn", "2b", 0, 0.4846, 0.5], ["Ge", "4c", 0.1629, 0.1617, 0.5562], ["Se", "4c", 0.2246, 0.5037, 0.2511], ["Se", "4c", 0.2282, 0.65, 0.7205], ["Se", "4c", 0.2316, 0.3322, 0.734]], "relaxed_in": "r²SCAN", "starting_structure": "a guess, made by putting other elements into another crystal's structure, and relaxing or resizing it with learned potentials"}, "ground_state": {"method": "r²SCAN", "program": "dft", "energy_above_hull_meV_per_atom": 2, "magnetic_order": "antiferromagnetic"}, "notes_on_the_results": {"notes": ["In the calculated order, spins are parallel out to 7.10 Å, and opposed in half of the Mn–Mn pairs at 7.12 Å and in all at 7.73 Å. The real crystal's pattern can be another.", "It isn't an altermagnet, since a translation takes one spin's atoms to the other's, which makes the two spins' bands the same at every k-point. None of the orders that were searched is one.", "The remaining notes are on the crystal's structure and ground state.", "The spins lie 7.1 Å or more apart and hardly couple, so they would be paramagnetic at all but the lowest temperatures.", "Without a U, the gap in r²SCAN of a compound with moments on an open d shell can be several times too narrow."]}}